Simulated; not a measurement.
{"material": "P4₂/nmc HfO₂(100) on P4₂/mnm FeGa₃(101)", "family": "junctions of semiconductors and insulators", "design": {"substrate": "FeGa3", "film": "HfO2 P4_2/nmc", "fit": 1}, "method": "One abrupt interface between two stoichiometric slabs in vacuum, at 0 K, with the film strained to the substrate. Indices are on the axes of each space group's standard setting. Each crystal was relaxed beforehand in r²SCAN+rVV10 in VASP. The learned potential PET-MAD ranked its faces and endings, and with D3 chose the arrangement, and but for magnetic metals and some other magnets set the film's thinning and inner displacements and each slab's far face, which DFT holds as they are. r²SCAN+rVV10 in our DFT code (PAW, 480 eV, dipole correction) relaxed up to 6 Å on each side of the interface, and the same atoms of each slab alone, for up to three pairs of endings. The values are those of the pair with the highest work of separation less the cost of its two cuts, which is the potential's less what the bare slabs gain in DFT. That pair's bare substrate is then looked up in a table, made once beforehand, of the slabs that this library's calculations relaxed for the same cut of that face. The lowest in the same cell and on the same k-mesh is taken, unless one on another mesh, or in a smaller cell that tiles this one, is clearly lower. Any with more paired anions is passed over. The table's slab is run as it stands, in this cell and on this k-mesh, and here it's 0.22 J/m² lower than the search's own. So the work of separation, the substrate's bare levels and the dipole are that slab's. The bare film is the search's own, and may not be its lowest. The field that carries the joined cell's band edges to the interface is still fitted with the search's own slab. Band edges are those of the unstrained bulk crystals in HSE06, plus any spin–orbit shift, lined up by the atoms' potentials in each slab's middle, and followed to the interface along any field there. The spin–orbit shifts of FeGa₃ and HfO₂ are from r²SCAN in VASP.", "check_against_measurements": {"summary": "The valence offsets were compared with published measurements on 103 pairs, whatever face was measured, and the conduction offsets on 40, many of them derived from measured gaps. They were 0.91 and 0.93 eV off (root mean square). Half of the valence offsets were within 0.38 eV, but 19 missed by over 1 eV, and the worst by 3.9 eV. Sorted afterwards, those with a face that is said to be made neutral by a partly filled plane, or with a warning of a field, did no better than predicting no change, and those with a gap of over 6 eV were about 1.2 eV off. The work and the dipole are unchecked. About a fifth of the library was added after this comparison: most of its magnets, ordered alloys and semimetals, every crystal of over 24 atoms, and those with Pr, Nd or a noble gas.", "properties": {"valence offset": {"bar": "missed, with a mean error in a change of 0.92 eV, against a bar of 0.35 and 1.76 for predicting no change", "least_change_taken_as_resolved": "0.95 eV"}, "conduction offset": {"bar": "missed, with a mean error in a change of 0.70 eV, against a bar of 0.35 and 1.42 for predicting no change", "least_change_taken_as_resolved": "0.95 eV"}}}, "warnings": ["Nothing tests how far the two crystals would react in time, or whether this interface could be grown. Other faces, endings or oxygen contents can give very different values."], "caution": "Some of these results are doubtful; see the notes after them.", "substrate": {"formula": "FeGa3", "space_group": "P4_2/mnm", "lattice_lengths_A": [6.168, 6.168, 6.461], "face": "(101)", "cells_in_the_ending": 1, "outer_planes_before_relaxing": "Ga, Ga₂ at 0.5 Å, Fe₂ at 1.5 Å, Ga₂ at 1.9 Å (the cut goes through a plane of Ga₂, and leaves it partly filled, with Ga)", "on_the_relaxed_bare_face": "each element's outermost atom lies at a depth of 0.0 Å for Ga and 1.6 Å for Fe", "hse06_gap_eV": 0.9, "r2scan_rvv10_gap_without_spin_orbit_coupling_eV": 0.58, "spin_orbit_coupling_included": true, "bare_ionisation_energy_eV": 4.9, "bare_electron_affinity_eV": 4.0}, "film": {"formula": "HfO2", "space_group": "P4_2/nmc", "lattice_lengths_A": [3.564, 3.564, 5.152], "face": "(100)", "cells_in_the_ending": 1, "outer_planes_before_relaxing": "HfO₂, HfO₂ at 1.8 Å", "on_the_relaxed_bare_face": "each element's outermost atom lies at a depth of 0.0 Å for O and 0.3 Å for Hf", "note": "The lattice lengths are the unstrained crystal's, and the bare levels the strained film's.", "hse06_gap_eV": 6.3, "r2scan_rvv10_gap_without_spin_orbit_coupling_eV": 5.16, "spin_orbit_coupling_included": true, "bare_ionisation_energy_eV": 6.95, "bare_electron_affinity_eV": 0.65}, "fit": "3 cells of HfO₂(100) on 1 of FeGa₃(101), with [011] along [010], in 55.1 Å² and 179 atoms; the film is strained by +1.9% and −1.8% in the plane and −0.3% along its normal", "values": {"valence_offset_eV": -3.74, "conduction_offset_eV": 1.66, "work_of_separation_J_per_m2": 1.35, "shortest_distance_across_A": 1.84, "interface_dipole_eV": -1.69, "alignment": "straddling (type I), with the lower conduction edge in FeGa₃ and the higher valence edge in FeGa₃"}, "standard_errors": {}, "definitions": {"valence_offset_eV": "The film's valence edge less the substrate's.", "conduction_offset_eV": "The film's conduction edge less the substrate's.", "work_of_separation_J_per_m2": "The energy to part the interface into two relaxed slabs, with the film still strained.", "shortest_distance_across_A": "The shortest distance between an atom of the substrate and one of the film.", "interface_dipole_eV": "How far joining raises the film's levels against the substrate's, from where a common vacuum level puts them."}, "search": ["the learned potential PET-MAD, with D3's dispersion, relaxed 96 placings of 3 pairs of endings, and has a work of separation of 1.50 J/m² for this one, against its own bare slabs", "FeGa₃ ends, before relaxing and in one cell of its face, in Ga, Ga₂ at 0.5 Å, Fe₂ at 1.5 Å, Ga₂ at 1.9 Å (the cut goes through a plane of Ga₂, and leaves it partly filled, with Ga)", "HfO₂ ends, before relaxing and in one cell of its face, in HfO₂, HfO₂ at 1.8 Å"], "other_endings": ["with FeGa₃ ending in Ga, Ga₂ at 0.4 Å, Fe₂ at 0.7 Å, Ga₂ at 1.7 Å (the cut goes through a plane of Ga₂, and leaves it partly filled, with Ga), the search's own cells rank 0.22 J/m² behind in the same DFT, and that pair was taken no further", "with FeGa₃ ending in Ga, Ga at 0.5 Å, Ga at 1.0 Å, Fe₂ at 2.0 Å (the cut goes through a plane of Ga₂, and leaves it partly filled, with Ga), the search's own cells rank 0.52 J/m² behind in the same DFT, and that pair was taken no further"], "bonding": "shortest distance across 1.84 Å (O–Ga, the film's atom first); contacts within 1.17 times their covalent radii and 0.7 Å of both atoms' shortest: O–Ga 9.1 per nm² at 1.84–2.09 Å, Hf–Fe 3.6 per nm² at 2.83–2.97 Å, Hf–Ga 5.4 per nm² at 3.08–3.39 Å", "structure": {"cell_A": [[6.168, 0.0, 0.0], [0.0, 8.932, 0.0], [0.0, 0.0, 56.0]], "symbols": "Ga Ga Ga Fe Fe Ga Ga Ga Ga Ga Ga Fe Fe Ga Ga Ga Ga Ga Ga Fe Fe Ga Ga Ga Ga Ga Ga Fe Fe Ga Ga Ga Ga Ga Ga Fe Fe Ga Ga Ga Ga Ga Ga Fe Fe Ga Ga Ga Ga Ga Ga Fe Fe Ga Ga Ga Ga Ga Ga Fe Fe Ga Ga Ga Ga Ga Ga Fe Fe Ga Ga Ga Ga Ga Ga Fe Fe Ga Ga Ga Hf O O Hf O O Hf O O Hf O O Hf O O Hf O O Hf O O Hf O O Hf O O Hf O O Hf O O Hf O O Hf O O Hf O O Hf O O Hf O O Hf O O Hf O O Hf O O Hf O O Hf O O Hf O O Hf O O Hf O O Hf O O Hf O O Hf O O Hf O O Hf O O Hf O O Hf O O Hf O O Hf O O", "substrate_atoms": 80, "positions_from_the_learned_potential_A": [[3.17, 2.81, 7.41], [3.97, 5.5, 7.63], [5.2, 1.16, 7.56], [0.87, 0.27, 8.8], [2.16, 4.58, 8.73], [0.86, 2.66, 8.94], [2.05, 7.11, 8.9], [3.06, 0.81, 9.38], [6.16, 5.36, 9.09], [5.24, 7.92, 9.64], [4.06, 3.53, 9.9], [5.2, 1.48, 10.12], [4.04, 5.96, 10.06], [2.05, 4.87, 11.1], [0.94, 0.35, 11.18], [3.09, 7.43, 11.58], [0.0, 2.96, 11.62], [4.03, 1.07, 12.1], [5.23, 5.56, 12.05], [0.97, 4.42, 13.15], [2.12, 8.89, 13.15], [0.96, 6.86, 13.49], [2.13, 2.39, 13.49], [3.08, 5.09, 13.85], [0.0, 0.62, 13.85], [5.21, 3.32, 14.21], [4.04, 7.79, 14.21], [5.2, 5.76, 14.55], [4.05, 1.29, 14.55], [2.13, 0.18, 15.6], [0.96, 4.64, 15.6], [3.08, 2.75, 16.08], [0.0, 7.22, 16.08], [4.04, 5.33, 16.56], [5.21, 0.86, 16.56], [0.97, 8.68, 17.61], [2.12, 4.21, 17.61], [0.96, 2.18, 17.95], [2.13, 6.65, 17.95], [3.08, 0.41, 18.31], [0.0, 4.88, 18.31], [5.21, 7.58, 18.67], [4.04, 3.11, 18.67], [5.2, 1.08, 19.01], [4.05, 5.55, 19.01], [2.13, 4.44, 20.06], [0.96, 8.9, 20.06], [3.08, 7.01, 20.54], [0.0, 2.54, 20.54], [4.04, 0.65, 21.02], [5.21, 5.12, 21.02], [0.97, 4.01, 22.07], [2.12, 8.47, 22.07], [0.96, 6.44, 22.41], [2.13, 1.98, 22.41], [3.08, 4.67, 22.77], [0.0, 0.21, 22.77], [5.21, 2.91, 23.14], [4.04, 7.37, 23.14], [5.2, 5.34, 23.47], [4.05, 0.87, 23.47], [2.13, 8.66, 24.59], [0.95, 4.24, 24.56], [2.89, 2.35, 24.87], [0.06, 6.77, 25.06], [4.09, 4.96, 25.46], [5.2, 0.45, 25.48], [0.95, 8.26, 26.66], [2.17, 3.83, 26.55], [0.94, 1.81, 26.99], [2.3, 6.31, 26.98], [3.02, 8.91, 27.4], [0.2, 4.48, 27.41], [5.11, 7.08, 27.61], [4.1, 2.62, 27.06], [5.12, 0.65, 27.88], [4.27, 4.96, 27.85], [2.49, 4.45, 28.96], [0.6, 8.56, 29.09], [4.86, 2.47, 29.32], [3.15, 8.08, 48.28], [3.27, 5.95, 48.59], [5.22, 7.36, 48.54], [2.16, 5.14, 46.98], [2.08, 7.3, 46.74], [4.15, 8.84, 46.72], [3.47, 8.24, 44.83], [3.73, 6.24, 44.82], [5.74, 7.77, 44.97], [2.44, 5.37, 43.14], [2.25, 7.43, 43.15], [4.32, 8.91, 43.14], [3.49, 8.3, 41.37], [3.68, 6.24, 41.37], [5.73, 7.72, 41.37], [2.44, 5.37, 39.59], [2.25, 7.43, 39.59], [4.32, 8.91, 39.59], [3.49, 8.3, 37.81], [3.68, 6.24, 37.82], [5.73, 7.72, 37.81], [2.44, 5.37, 36.04], [2.25, 7.43, 36.04], [4.32, 8.91, 36.04], [3.45, 8.29, 34.26], [3.68, 6.18, 34.23], [5.68, 7.68, 34.21], [2.36, 5.43, 32.46], [2.13, 7.42, 32.78], [4.3, 0.02, 32.35], [3.79, 8.53, 30.44], [3.5, 6.53, 30.87], [5.82, 7.53, 30.57], [5.21, 5.1, 48.28], [5.33, 2.97, 48.59], [1.11, 4.38, 48.54], [4.21, 2.16, 46.98], [4.14, 4.32, 46.74], [0.04, 5.86, 46.72], [5.53, 5.26, 44.83], [5.78, 3.26, 44.82], [1.62, 4.8, 44.97], [4.5, 2.39, 43.14], [4.31, 4.45, 43.15], [0.2, 5.94, 43.14], [5.55, 5.32, 41.37], [5.74, 3.26, 41.37], [1.62, 4.75, 41.37], [4.5, 2.39, 39.59], [4.31, 4.45, 39.59], [0.2, 5.94, 39.59], [5.55, 5.32, 37.81], [5.74, 3.26, 37.82], [1.62, 4.75, 37.81], [4.5, 2.39, 36.04], [4.31, 4.45, 36.04], [0.2, 5.94, 36.04], [5.55, 5.33, 34.28], [5.69, 3.24, 34.14], [1.57, 4.75, 34.26], [4.47, 2.4, 32.51], [4.21, 4.48, 32.3], [0.19, 5.85, 32.38], [5.2, 5.43, 30.66], [5.75, 3.25, 30.82], [1.75, 4.42, 30.64], [1.1, 2.12, 48.28], [1.22, 8.92, 48.59], [3.16, 1.41, 48.54], [0.1, 8.12, 46.98], [0.03, 1.34, 46.74], [2.09, 2.88, 46.72], [1.42, 2.28, 44.83], [1.67, 0.28, 44.82], [3.68, 1.82, 44.97], [0.39, 8.35, 43.14], [0.19, 1.47, 43.15], [2.26, 2.96, 43.14], [1.43, 2.34, 41.37], [1.63, 0.28, 41.37], [3.68, 1.77, 41.37], [0.39, 8.35, 39.59], [0.19, 1.47, 39.59], [2.26, 2.96, 39.59], [1.43, 2.34, 37.81], [1.63, 0.28, 37.82], [3.68, 1.77, 37.81], [0.39, 8.35, 36.04], [0.19, 1.47, 36.04], [2.26, 2.96, 36.04], [1.4, 2.32, 34.37], [1.57, 0.3, 34.32], [3.71, 1.66, 34.27], [0.36, 8.23, 32.46], [0.23, 1.38, 32.38], [2.3, 2.91, 32.63], [1.44, 2.29, 30.96], [1.74, 0.16, 30.54], [3.53, 1.91, 30.67]], "relaxed_positions_A": [[3.17, 2.81, 7.41], [3.97, 5.5, 7.63], [5.2, 1.16, 7.56], [0.87, 0.27, 8.8], [2.16, 4.58, 8.73], [0.86, 2.66, 8.94], [2.05, 7.11, 8.9], [3.06, 0.81, 9.38], [6.16, 5.36, 9.09], [5.24, 7.92, 9.64], [4.06, 3.53, 9.9], [5.2, 1.48, 10.12], [4.04, 5.96, 10.06], [2.05, 4.87, 11.1], [0.94, 0.35, 11.18], [3.09, 7.43, 11.58], [0.0, 2.96, 11.62], [4.03, 1.07, 12.1], [5.23, 5.56, 12.05], [0.97, 4.42, 13.15], [2.12, 8.89, 13.15], [0.96, 6.86, 13.49], [2.13, 2.39, 13.49], [3.08, 5.09, 13.85], [0.0, 0.62, 13.85], [5.21, 3.32, 14.21], [4.04, 7.79, 14.21], [5.2, 5.76, 14.55], [4.05, 1.29, 14.55], [2.13, 0.18, 15.6], [0.96, 4.64, 15.6], [3.08, 2.75, 16.08], [0.0, 7.22, 16.08], [4.04, 5.33, 16.56], [5.21, 0.86, 16.56], [0.97, 8.68, 17.61], [2.12, 4.21, 17.61], [0.96, 2.18, 17.95], [2.13, 6.65, 17.95], [3.08, 0.41, 18.31], [0.0, 4.88, 18.31], [5.21, 7.58, 18.67], [4.04, 3.11, 18.67], [5.2, 1.08, 19.01], [4.05, 5.55, 19.01], [2.13, 4.44, 20.06], [0.96, 8.9, 20.06], [3.08, 7.01, 20.54], [0.0, 2.54, 20.54], [4.04, 0.65, 21.02], [5.21, 5.12, 21.02], [0.97, 4.01, 22.07], [2.12, 8.47, 22.07], [0.96, 6.44, 22.41], [2.13, 1.98, 22.41], [3.08, 4.67, 22.77], [0.0, 0.21, 22.77], [5.21, 2.91, 23.14], [4.04, 7.37, 23.14], [5.2, 5.34, 23.47], [4.05, 0.87, 23.47], [2.12, 8.68, 24.57], [0.95, 4.27, 24.53], [2.9, 2.35, 24.87], [0.02, 6.78, 25.08], [4.09, 4.94, 25.48], [5.19, 0.45, 25.5], [0.96, 8.26, 26.64], [2.16, 3.82, 26.52], [0.94, 1.81, 27.03], [2.31, 6.31, 26.99], [3.02, 8.96, 27.35], [0.16, 4.48, 27.31], [5.09, 7.15, 27.62], [4.11, 2.66, 27.03], [5.1, 0.73, 27.91], [4.28, 5.0, 27.9], [2.41, 4.48, 28.88], [0.6, 8.6, 29.03], [4.8, 2.66, 29.27], [3.08, 8.11, 48.21], [3.19, 5.98, 48.52], [5.14, 7.39, 48.47], [2.08, 5.17, 46.91], [2.0, 7.33, 46.67], [4.07, 8.87, 46.65], [3.39, 8.26, 44.76], [3.65, 6.27, 44.75], [5.66, 7.8, 44.9], [2.37, 5.4, 43.07], [2.17, 7.46, 43.08], [4.24, 8.94, 43.07], [3.41, 8.33, 41.3], [3.61, 6.27, 41.3], [5.66, 7.75, 41.3], [2.37, 5.4, 39.52], [2.17, 7.46, 39.52], [4.24, 8.94, 39.52], [3.41, 8.33, 37.74], [3.61, 6.27, 37.75], [5.66, 7.75, 37.74], [2.37, 5.4, 35.97], [2.17, 7.46, 35.97], [4.24, 8.94, 35.97], [3.39, 8.33, 34.16], [3.63, 6.24, 34.21], [5.63, 7.75, 34.14], [2.28, 5.48, 32.37], [2.02, 7.45, 32.8], [4.23, 0.05, 32.26], [3.74, 8.61, 30.33], [3.4, 6.6, 30.87], [5.74, 7.54, 30.51], [5.13, 5.13, 48.21], [5.25, 3.0, 48.52], [1.03, 4.41, 48.47], [4.13, 2.19, 46.91], [4.06, 4.35, 46.67], [-0.04, 5.89, 46.65], [5.45, 5.29, 44.76], [5.7, 3.29, 44.75], [1.54, 4.82, 44.9], [4.42, 2.42, 43.07], [4.23, 4.48, 43.08], [0.12, 5.97, 43.07], [5.47, 5.35, 41.3], [5.66, 3.29, 41.3], [1.54, 4.78, 41.3], [4.42, 2.42, 39.52], [4.23, 4.48, 39.52], [0.12, 5.97, 39.52], [5.47, 5.35, 37.74], [5.66, 3.29, 37.75], [1.54, 4.78, 37.74], [4.42, 2.42, 35.97], [4.23, 4.48, 35.97], [0.12, 5.97, 35.97], [5.48, 5.37, 34.16], [5.62, 3.29, 34.1], [1.52, 4.79, 34.19], [4.39, 2.45, 32.42], [4.13, 4.53, 32.31], [0.12, 5.89, 32.3], [5.06, 5.5, 30.58], [5.69, 3.34, 30.83], [1.74, 4.42, 30.59], [1.02, 2.15, 48.21], [1.14, 8.95, 48.52], [3.08, 1.43, 48.47], [0.02, 8.15, 46.91], [-0.05, 1.37, 46.67], [2.02, 2.91, 46.65], [1.34, 2.31, 44.76], [1.59, 0.31, 44.75], [3.6, 1.85, 44.9], [0.31, 8.38, 43.07], [0.11, 1.5, 43.08], [2.18, 2.99, 43.07], [1.36, 2.37, 41.3], [1.55, 0.31, 41.3], [3.6, 1.8, 41.3], [0.31, 8.38, 39.52], [0.11, 1.5, 39.52], [2.18, 2.99, 39.52], [1.36, 2.37, 37.74], [1.55, 0.31, 37.75], [3.6, 1.8, 37.74], [0.31, 8.38, 35.97], [0.11, 1.5, 35.97], [2.18, 2.99, 35.97], [1.31, 2.35, 34.28], [1.54, 0.36, 34.32], [3.68, 1.7, 34.2], [0.29, 8.26, 32.35], [0.16, 1.42, 32.35], [2.23, 2.89, 32.56], [1.35, 2.31, 30.89], [1.69, 0.16, 30.58], [3.46, 1.95, 30.58]], "largest_force_eV_per_A": 0.066}, "notes_on_the_results": {"warnings": ["Alone, the slab of FeGa₃ carries a field, by which its bare levels were moved 0.13 eV.", "Alone, the slab of FeGa₃ has states deep in its gap, as a face that isn't fully reconstructed does. Its bare levels, the dipole and the work may therefore be far from a real surface's, and so may the line-up where the crystals hardly bond.", "The joined cell has next to no gap in r²SCAN, so the offsets depend on how the states there are filled.", "The joined cell has rearranged, moving an atom of Ga in FeGa₃ by 1.5 Å, and another search could end elsewhere.", "Alone, the slab of FeGa₃ has rearranged, moving an atom of Ga by 2.7 Å. Its bare levels are that slab's, and the work is measured against it.", "The method joins the film to the table's slab again only where under 0.5 J/m² of work is left, so this joined cell is the search's own, and may not be the lowest. A lower one would have a higher work, and could have another line-up and dipole.", "The comparison with measurements had each search's own bare slabs and joined cell, so it doesn't test a work that is found this way."]}, "run_times": ["structure search with the learned potential PET-MAD and D3 (179 atoms): 628 s on 16 vCPUs (AMD EPYC).", "r²SCAN+rVV10 potentials and edges of a bulk crystal in our DFT code, 2 runs (6 to 16 atoms): 4 to 7 s each on 16 vCPUs (AMD EPYC).", "HSE06 band edges of a bulk crystal in our DFT code (16 atoms): 9 s on 60 vCPUs (AMD EPYC).", "HSE06 band edges of a bulk crystal in our DFT code (6 atoms): 7 s on 16 vCPUs (AMD EPYC).", "r²SCAN+rVV10 relaxation of a slab in our DFT code, 7 runs (80 to 179 atoms): 176 to 3,201 s each on 16 vCPUs (Intel Xeon).", "r²SCAN+rVV10 single point of a slab in our DFT code, 7 runs (80 to 179 atoms): 123 to 639 s each on 16 vCPUs (AMD EPYC, Intel Xeon).", "r²SCAN+rVV10 single point of the table's slab in our DFT code (80 atoms): 129 s on 16 vCPUs (AMD EPYC).", "HSE06 band edges of FeGa₃, at listed points and over the zone, in our DFT code (16 atoms): 20 s on 16 vCPUs (AMD EPYC).", "HSE06 band edges of HfO₂, at listed points and over the zone, in our DFT code (6 atoms): 7 s on 16 vCPUs (AMD EPYC)."]}